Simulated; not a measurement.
{"material": "Pnma YF₃(010) on C2/m BaBiO₃(010)", "family": "junctions of semiconductors and insulators", "design": {"substrate": "BaBiO3", "film": "YF3", "fit": 1}, "method": "One abrupt interface between two stoichiometric slabs in vacuum, at 0 K, with the film strained to the substrate. Indices are on the axes of each space group's standard setting. Each crystal was relaxed beforehand in r²SCAN+rVV10 in VASP. The learned potential PET-MAD ranked its faces and endings, and with D3 chose the arrangement, and but for magnetic metals and some other magnets set the film's thinning and inner displacements and each slab's far face, which DFT holds as they are. r²SCAN+rVV10 in our DFT code (PAW, 480 eV, dipole correction) relaxed up to 6 Å on each side of the interface, and the same atoms of each slab alone, for up to three pairs of endings. The values are those of the pair with the highest work of separation less the cost of its two cuts, which is the potential's less what the bare slabs gain in DFT. Band edges are those of the unstrained bulk crystals in HSE06, plus any spin–orbit shift from r²SCAN in VASP, lined up by the atoms' potentials in each slab's middle, and followed to the interface along any field there.", "check_against_measurements": {"summary": "The valence offsets were compared with published measurements on 103 pairs, whatever face was measured, and the conduction offsets on 40, many of them derived from measured gaps. They were 0.91 and 0.93 eV off (root mean square). Half of the valence offsets were within 0.38 eV, but 19 missed by over 1 eV, and the worst by 3.9 eV. Sorted afterwards, those with a face that is said to be made neutral by a partly filled plane, or with a warning of a field, did no better than predicting no change, and those with a gap of over 6 eV were about 1.2 eV off. The work and the dipole are unchecked. About a fifth of the library was added after this comparison: most of its magnets, ordered alloys and semimetals, every crystal of over 24 atoms, and those with Pr, Nd or a noble gas.", "properties": {"valence offset": {"bar": "missed, with a mean error in a change of 0.92 eV, against a bar of 0.35 and 1.76 for predicting no change", "least_change_taken_as_resolved": "0.95 eV"}, "conduction offset": {"bar": "missed, with a mean error in a change of 0.70 eV, against a bar of 0.35 and 1.42 for predicting no change", "least_change_taken_as_resolved": "0.95 eV"}}}, "known_limit": "Our DFT code often warns that a k-mesh, which is shifted off Γ, lacks the crystal's symmetry. For 107 bulk crystals with that warning, the HSE06 gaps were within 0.1 eV of VASP's. Its effect on the slabs is untested.", "warnings": ["Spin–orbit coupling may close or invert BaBiO₃'s gap, which these edges don't allow for, so they may be out by a few tenths of an eV.", "Nothing tests how far the two crystals would react in time, or whether this interface could be grown. Other faces, endings or oxygen contents can give very different values."], "caution": "Some of these results are doubtful; see the notes after them.", "substrate": {"formula": "BaBiO3", "space_group": "C2/m", "lattice_lengths_A": [10.615, 6.133, 6.196], "face": "(010)", "cells_in_the_ending": 1, "outer_planes_before_relaxing": "O₂, Ba₂Bi₂O₂ at 1.6 Å (the cut goes through a plane of O₄, and leaves it partly filled, with O₂)", "on_the_relaxed_bare_face": "each element's outermost atom lies at a depth of 0.0 Å for O, 1.1 Å for Bi and 1.2 Å for Ba", "hse06_gap_eV": 0.59, "r2scan_rvv10_gap_without_spin_orbit_coupling_eV": 0.24, "spin_orbit_coupling_included": true, "bare_ionisation_energy_eV": 5.29, "bare_electron_affinity_eV": 4.7}, "film": {"formula": "YF3", "space_group": "Pnma", "lattice_lengths_A": [6.37, 6.835, 4.34], "face": "(010)", "cells_in_the_ending": 1, "outer_planes_before_relaxing": "F₂, Y₂F₂ at 1.3 Å, F₂ at 2.6 Å", "on_the_relaxed_bare_face": "each element's outermost atom lies at a depth of 0.0 Å for F and 1.3 Å for Y", "note": "The lattice lengths are the unstrained crystal's, and the bare levels the strained film's.", "hse06_gap_eV": 10.31, "r2scan_rvv10_gap_without_spin_orbit_coupling_eV": 8.72, "spin_orbit_coupling_included": true, "bare_ionisation_energy_eV": 10.9, "bare_electron_affinity_eV": 0.58}, "fit": "2 cells of YF₃(010) on 1 of BaBiO₃(010), with [100] along [001], in 53.6 Å² and 176 atoms; the film is strained by −0.2% and −2.8% in the plane and +1.4% along its normal", "values": {"valence_offset_eV": -4.46, "conduction_offset_eV": 5.26, "work_of_separation_J_per_m2": 1.06, "shortest_distance_across_A": 2.2, "interface_dipole_eV": 1.14, "alignment": "straddling (type I), with the lower conduction edge in BaBiO₃ and the higher valence edge in BaBiO₃"}, "standard_errors": {}, "definitions": {"valence_offset_eV": "The film's valence edge less the substrate's.", "conduction_offset_eV": "The film's conduction edge less the substrate's.", "work_of_separation_J_per_m2": "The energy to part the interface into two relaxed slabs, with the film still strained.", "shortest_distance_across_A": "The shortest distance between an atom of the substrate and one of the film.", "interface_dipole_eV": "How far joining raises the film's levels against the substrate's, from where a common vacuum level puts them."}, "search": ["the learned potential PET-MAD, with D3's dispersion, relaxed 30 placings of 2 pairs of endings, and has a work of separation of 1.12 J/m² for this one", "BaBiO₃ ends, before relaxing and in one cell of its face, in O₂, Ba₂Bi₂O₂ at 1.6 Å (the cut goes through a plane of O₄, and leaves it partly filled, with O₂)", "YF₃ ends, before relaxing and in one cell of its face, in F₂, Y₂F₂ at 1.3 Å, F₂ at 2.6 Å"], "other_endings": ["in the same DFT with BaBiO₃ ending in another arrangement of the same planes, which ranks 0.13 J/m² behind: valence offset −4.42 eV, conduction offset +5.31 eV, dipole +1.24 eV and work of separation 0.87 J/m², with a bare ionisation energy of 5.23 eV for BaBiO₃ and Y–O nearest across (its joined cell's furthest atom, of O, moved 0.94 Å)"], "bonding": "shortest distance across 2.20 Å (Y–O, the film's atom first); contacts within 1.17 times their covalent radii and 0.7 Å of both atoms' shortest: Y–O 3.7 per nm² at 2.20–2.32 Å, F–Ba 5.6 per nm² at 2.58–2.90 Å", "structure": {"cell_A": [[6.196, 0.0, 0.0], [0.05, 8.655, 0.0], [0.0, 0.0, 60.48]], "symbols": "O O Ba Ba Bi Bi O O O O O O Ba Ba Bi Bi O O O O O O Ba Ba Bi Bi O O O O O O Ba Ba Bi Bi O O O O O O Ba Ba Bi Bi O O O O O O Ba Ba Bi Bi O O O O O O Ba Ba Bi Bi O O O O O O Ba Ba Bi Bi O O O O F F Y Y F F F F F F Y Y F F F F F F Y Y F F F F F F Y Y F F F F F F Y Y F F F F F F Y Y F F F F F F Y Y F F F F F F Y Y F F F F F F Y Y F F F F F F Y Y F F F F F F Y Y F F F F F F Y Y F F F F", "substrate_atoms": 80, "positions_from_the_learned_potential_A": [[4.79, 4.46, 7.86], [1.43, 4.2, 7.86], [6.16, 2.46, 9.04], [0.07, 6.2, 9.04], [3.11, 4.33, 8.94], [3.14, 8.65, 8.98], [3.45, 2.24, 9.33], [2.78, 6.41, 9.33], [1.56, 0.27, 10.34], [4.68, 8.38, 10.34], [1.56, 4.05, 10.65], [4.69, 4.6, 10.65], [3.17, 6.46, 12.03], [3.08, 2.19, 12.04], [6.19, 0.0, 12.02], [6.22, 4.33, 12.1], [0.43, 6.4, 12.07], [5.82, 2.26, 12.07], [4.74, 4.68, 13.55], [1.5, 3.98, 13.55], [4.63, 8.31, 13.64], [1.62, 0.35, 13.64], [0.05, 2.17, 15.13], [6.19, 6.48, 15.13], [3.12, 4.33, 15.13], [3.1, -0.0, 15.13], [3.56, 2.08, 15.13], [2.68, 6.58, 15.13], [1.62, 0.35, 16.62], [4.63, 8.31, 16.62], [1.5, 3.98, 16.71], [4.74, 4.68, 16.71], [3.18, 6.5, 18.2], [3.07, 2.16, 18.2], [0.0, 0.0, 18.2], [0.03, 4.33, 18.2], [0.49, 6.4, 18.2], [5.76, 2.25, 18.2], [4.74, 4.68, 19.69], [1.5, 3.98, 19.69], [4.63, 8.31, 19.78], [1.62, 0.35, 19.78], [0.05, 2.17, 21.27], [6.19, 6.48, 21.27], [3.12, 4.33, 21.27], [3.1, -0.0, 21.27], [3.56, 2.08, 21.27], [2.68, 6.58, 21.27], [1.62, 0.35, 22.75], [4.63, 8.31, 22.75], [1.5, 3.98, 22.84], [4.74, 4.68, 22.84], [3.18, 6.5, 24.33], [3.07, 2.16, 24.33], [0.0, 0.0, 24.33], [0.03, 4.33, 24.33], [0.49, 6.4, 24.33], [5.76, 2.25, 24.33], [4.74, 4.68, 25.82], [1.5, 3.98, 25.82], [4.63, 8.31, 25.91], [1.62, 0.35, 25.91], [0.04, 2.13, 27.32], [6.21, 6.5, 27.46], [3.12, 4.32, 27.41], [3.1, 0.02, 27.38], [3.5, 2.09, 27.33], [2.74, 6.61, 27.41], [1.64, 0.33, 28.92], [4.72, 8.36, 28.8], [1.56, 4.15, 29.11], [4.69, 4.67, 29.12], [3.11, 6.6, 30.28], [3.1, 2.04, 30.44], [6.08, 0.1, 30.5], [6.19, 4.18, 30.49], [0.41, 6.76, 30.22], [5.7, 2.11, 29.84], [4.4, 8.55, 31.64], [1.16, 1.0, 31.82], [4.13, 4.36, 52.61], [1.02, 5.37, 52.62], [5.45, 5.63, 51.33], [2.34, 4.11, 51.33], [3.24, 2.06, 51.38], [0.16, 3.35, 51.38], [1.08, 5.4, 50.0], [4.16, 4.35, 50.0], [5.19, 2.16, 49.16], [2.1, 3.25, 49.16], [0.83, 1.88, 47.85], [3.93, 3.53, 47.85], [3.02, 5.58, 47.84], [6.11, 4.16, 47.84], [2.09, 3.27, 46.55], [5.18, 2.14, 46.55], [4.17, 4.31, 45.67], [1.08, 5.44, 45.67], [5.42, 5.71, 44.38], [2.32, 4.05, 44.38], [3.23, 2.0, 44.38], [0.15, 3.43, 44.38], [1.08, 5.44, 43.08], [4.17, 4.31, 43.08], [5.18, 2.14, 42.21], [2.09, 3.27, 42.21], [0.83, 1.88, 40.91], [3.94, 3.53, 40.91], [3.02, 5.59, 40.91], [6.11, 4.16, 40.91], [2.09, 3.27, 39.62], [5.18, 2.14, 39.62], [4.17, 4.31, 38.74], [1.08, 5.44, 38.74], [5.41, 5.72, 37.47], [2.3, 4.03, 37.46], [3.25, 2.0, 37.44], [0.15, 3.42, 37.44], [1.07, 5.46, 36.18], [4.19, 4.27, 36.21], [5.21, 2.11, 35.19], [2.09, 3.23, 35.27], [0.83, 1.88, 33.8], [3.94, 3.57, 34.1], [2.97, 5.52, 34.1], [6.22, 4.15, 33.99], [2.27, 3.47, 32.56], [5.06, 2.57, 32.52], [4.1, 0.03, 52.61], [1.0, 1.04, 52.62], [5.42, 1.31, 51.33], [2.37, 8.44, 51.33], [3.27, 6.39, 51.38], [0.19, 7.68, 51.38], [1.05, 1.08, 50.0], [4.14, 0.02, 50.0], [5.21, 6.48, 49.16], [2.13, 7.58, 49.16], [0.85, 6.21, 47.85], [3.96, 7.86, 47.85], [3.0, 1.26, 47.84], [6.13, 8.49, 47.84], [2.11, 7.6, 46.55], [5.2, 6.47, 46.55], [4.19, 8.64, 45.67], [1.05, 1.11, 45.67], [5.4, 1.38, 44.38], [2.35, 8.38, 44.38], [3.26, 6.32, 44.38], [0.17, 7.75, 44.38], [1.05, 1.12, 43.08], [4.2, 8.64, 43.08], [5.2, 6.47, 42.21], [2.11, 7.6, 42.21], [0.86, 6.2, 40.91], [3.96, 7.86, 40.91], [3.0, 1.26, 40.91], [6.13, 8.48, 40.91], [2.11, 7.6, 39.62], [5.2, 6.47, 39.62], [4.19, 8.64, 38.74], [1.05, 1.11, 38.74], [5.41, 1.36, 37.41], [2.36, 8.39, 37.41], [3.24, 6.33, 37.44], [0.19, 7.76, 37.43], [1.05, 1.1, 36.11], [4.14, 0.01, 36.11], [5.15, 6.48, 35.3], [2.14, 7.65, 35.21], [0.81, 6.24, 34.09], [3.96, 7.86, 33.79], [3.03, 1.3, 33.86], [6.13, 8.43, 33.94], [2.13, 7.21, 32.59], [5.15, 6.15, 32.75]], "relaxed_positions_A": [[4.79, 4.46, 7.86], [1.43, 4.2, 7.86], [6.16, 2.46, 9.04], [0.07, 6.2, 9.04], [3.11, 4.33, 8.94], [3.14, 8.65, 8.98], [3.45, 2.24, 9.33], [2.78, 6.41, 9.33], [1.56, 0.27, 10.34], [4.68, 8.38, 10.34], [1.56, 4.05, 10.65], [4.69, 4.6, 10.65], [3.17, 6.46, 12.03], [3.08, 2.19, 12.04], [6.19, 0.0, 12.02], [6.22, 4.33, 12.1], [0.43, 6.4, 12.07], [5.82, 2.26, 12.07], [4.74, 4.68, 13.55], [1.5, 3.98, 13.55], [4.63, 8.31, 13.64], [1.62, 0.35, 13.64], [0.05, 2.17, 15.13], [6.19, 6.48, 15.13], [3.12, 4.33, 15.13], [3.1, 0.0, 15.13], [3.56, 2.08, 15.13], [2.68, 6.58, 15.13], [1.62, 0.35, 16.62], [4.63, 8.31, 16.62], [1.5, 3.98, 16.71], [4.74, 4.68, 16.71], [3.18, 6.5, 18.2], [3.07, 2.16, 18.2], [0.0, 0.0, 18.2], [0.03, 4.33, 18.2], [0.49, 6.4, 18.2], [5.76, 2.25, 18.2], [4.74, 4.68, 19.69], [1.5, 3.98, 19.69], [4.63, 8.31, 19.78], [1.62, 0.35, 19.78], [0.05, 2.17, 21.27], [6.19, 6.48, 21.27], [3.12, 4.33, 21.27], [3.1, 0.0, 21.27], [3.56, 2.08, 21.27], [2.68, 6.58, 21.27], [1.62, 0.35, 22.75], [4.63, 8.31, 22.75], [1.5, 3.98, 22.84], [4.74, 4.68, 22.84], [3.18, 6.5, 24.33], [3.07, 2.16, 24.33], [0.0, 0.0, 24.33], [0.03, 4.33, 24.33], [0.49, 6.4, 24.33], [5.76, 2.25, 24.33], [4.74, 4.68, 25.82], [1.5, 3.98, 25.82], [4.63, 8.31, 25.91], [1.62, 0.35, 25.91], [0.04, 2.13, 27.32], [6.21, 6.5, 27.47], [3.12, 4.32, 27.41], [3.1, 0.02, 27.38], [3.49, 2.09, 27.33], [2.75, 6.61, 27.4], [1.63, 0.3, 28.92], [4.73, 8.38, 28.79], [1.51, 4.16, 29.05], [4.66, 4.65, 29.15], [3.11, 6.63, 30.27], [3.11, 2.03, 30.44], [6.08, 0.1, 30.5], [6.19, 4.19, 30.49], [0.4, 6.76, 30.21], [5.72, 2.11, 29.85], [4.4, 8.55, 31.63], [1.17, 0.97, 31.83], [4.12, 4.35, 52.58], [1.02, 5.36, 52.59], [5.44, 5.62, 51.3], [2.34, 4.1, 51.3], [3.24, 2.05, 51.35], [0.16, 3.34, 51.35], [1.08, 5.39, 49.97], [4.16, 4.34, 49.97], [5.19, 2.14, 49.13], [2.1, 3.24, 49.13], [0.83, 1.87, 47.82], [3.93, 3.52, 47.82], [3.02, 5.57, 47.81], [6.11, 4.15, 47.81], [2.08, 3.26, 46.52], [5.18, 2.13, 46.52], [4.17, 4.3, 45.64], [1.07, 5.43, 45.64], [5.42, 5.7, 44.35], [2.32, 4.04, 44.35], [3.23, 1.99, 44.35], [0.15, 3.42, 44.35], [1.07, 5.43, 43.05], [4.17, 4.3, 43.05], [5.18, 2.13, 42.18], [2.08, 3.26, 42.18], [0.83, 1.87, 40.88], [3.93, 3.52, 40.88], [3.02, 5.57, 40.88], [6.11, 4.15, 40.88], [2.08, 3.26, 39.59], [5.18, 2.13, 39.59], [4.17, 4.3, 38.71], [1.07, 5.43, 38.71], [5.41, 5.71, 37.45], [2.31, 4.02, 37.44], [3.24, 1.99, 37.42], [0.15, 3.4, 37.42], [1.07, 5.44, 36.17], [4.2, 4.26, 36.2], [5.2, 2.1, 35.18], [2.09, 3.21, 35.26], [0.82, 1.87, 33.8], [3.94, 3.56, 34.09], [2.96, 5.51, 34.11], [6.22, 4.14, 33.99], [2.28, 3.46, 32.55], [5.07, 2.54, 32.52], [4.1, 0.02, 52.58], [0.99, 1.03, 52.59], [5.42, 1.3, 51.3], [2.36, 8.43, 51.3], [3.27, 6.38, 51.35], [0.18, 7.67, 51.35], [1.05, 1.06, 49.97], [4.14, 0.01, 49.97], [5.21, 6.47, 49.13], [2.13, 7.57, 49.13], [0.85, 6.2, 47.82], [3.96, 7.85, 47.82], [2.99, 1.25, 47.81], [6.13, 8.48, 47.81], [2.11, 7.59, 46.52], [5.2, 6.46, 46.52], [4.19, 8.63, 45.64], [1.05, 1.1, 45.64], [5.39, 1.37, 44.35], [2.34, 8.37, 44.35], [3.26, 6.31, 44.35], [0.17, 7.74, 44.35], [1.05, 1.11, 43.05], [4.19, 8.63, 43.05], [5.2, 6.46, 42.18], [2.11, 7.59, 42.18], [0.86, 6.19, 40.88], [3.96, 7.85, 40.88], [2.99, 1.25, 40.88], [6.13, 8.47, 40.88], [2.11, 7.59, 39.59], [5.2, 6.46, 39.59], [4.19, 8.63, 38.71], [1.05, 1.1, 38.71], [5.41, 1.34, 37.39], [2.36, 8.39, 37.39], [3.25, 6.32, 37.41], [0.18, 7.74, 37.41], [1.05, 1.09, 36.09], [4.14, 0.0, 36.09], [5.14, 6.47, 35.3], [2.12, 7.64, 35.19], [0.8, 6.23, 34.08], [3.95, 7.85, 33.8], [3.02, 1.28, 33.85], [6.12, 8.42, 33.93], [2.13, 7.18, 32.59], [5.13, 6.14, 32.75]], "largest_force_eV_per_A": 0.021}, "notes_on_the_results": {"warnings": ["BaBiO₃'s bare levels, and so the dipole, are those of its partly filled plane, and may be far from a real surface's. So may the line-up, where the crystals hardly bond."]}, "run_times": ["structure search with the learned potential PET-MAD and D3 (176 atoms): 426 s on 16 vCPUs (AMD EPYC).", "r²SCAN+rVV10 potentials and edges of a bulk crystal in our DFT code, 2 runs (10 to 16 atoms): 5 to 6 s each on 16 vCPUs (AMD EPYC, Intel Xeon).", "HSE06 band edges of a bulk crystal in our DFT code, 2 runs (10 to 16 atoms): 9 to 16 s each on 16 vCPUs (AMD EPYC, Intel Xeon).", "r²SCAN+rVV10 relaxation of a slab in our DFT code, 5 runs (80 to 176 atoms): 64 to 832 s each on 16 vCPUs (AMD EPYC, Intel Xeon).", "r²SCAN+rVV10 single point of a slab in our DFT code, 5 runs (80 to 176 atoms): 62 to 497 s each on 16 vCPUs (AMD EPYC, Intel Xeon)."]}